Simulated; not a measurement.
{"formula": "Li3Si9B36C", "space_group": "R3m", "property": "Bader charges", "method": {"name": "r²SCAN, with Bader's analysis of the density", "program": "our DFT code", "known_error": "In our tests on over 100 crystals, our DFT code's and VASP's mean charges of an element differed by 0.01 e in the median, and by about 0.3 e at most, in perchlorates, where our DFT code's match a calculation with all the electrons."}, "notes": ["Sites are numbered by element in the order of the structure's list, and are given only where an element's atoms differ by 0.05 e or more.", "A Bader charge is not an oxidation state: in a salt it's usually smaller, and in an alloy it also counts how the atoms share the space.", "Our own script averages the atoms' charges, and gives any maximum of the density on a bond between two like atoms of a non-metal or metalloid to those atoms.", "Electrons between the atoms, as in an electride, count as an atom's unless the density has a maximum there."], "structure": {"cell": {"a": 10.062, "c": 16.439}, "sites": [["Li", "9b", 0.16, 0.84, 0], ["Si", "3a", 0, 0, 0.1115], ["Si", "3a", 0, 0, 0.2529], ["Si", "3a", 0, 0, 0.6369], ["Si", "9b", 0.132, 0.868, 0.2878], ["Si", "9b", 0.2019, 0.7981, 0.7399], ["B", "9b", 0.098, 0.902, 0.5765], ["B", "9b", 0.147, 0.853, 0.4106], ["B", "9b", 0.1906, 0.8094, 0.6161], ["B", "9b", 0.2461, 0.7539, 0.4504], ["B", "18c", 0.0038, 0.1767, 0.8793], ["B", "18c", 0.0078, 0.3041, 0.5638], ["B", "18c", 0.0425, 0.3693, 0.4621], ["B", "18c", 0.1572, 0.4878, 0.1482], ["C", "3a", 0, 0, 0.7469]], "relaxed_in": "r²SCAN", "starting_structure": "a guess, made by putting other elements into another crystal's structure, and relaxing or resizing it with learned potentials"}, "values": {"mean_charges_e": {"Li": 0.91, "Si": 1.21, "B": -0.31, "C": -2.44}, "charges_of_unlike_sites_e": {"Si1": -0.35, "Si2": -0.36, "Si3": 2.44, "Si4": 1.53, "Si5": 1.52, "B1": -0.72, "B2": -0.61, "B3": -0.59, "B4": 0.59, "B5": -0.03, "B6": -0.6, "B7": -0.64, "B8": 0.07}, "mean_basin_volumes_Å3": {"Li": 3.8, "Si": 13.4, "B": 9.3, "C": 14.5}}, "ground_state": {"method": "r²SCAN", "program": "our DFT code", "energy_above_hull_meV_per_atom": 24, "magnetic_order": "none"}, "notes_on_the_results": {"notes": ["The remaining notes are on the crystal's structure and ground state.", "The ground state's Fermi level lies about 0.3 eV below a gap of about 2.5 eV, with 3 holes between them for every 49 atoms."]}, "run_times": {"this_property": ["Our DFT code, r²SCAN single point with Bader charges (49 atoms, 175 k-points): 76 s on 16 vCPUs (Intel Xeon)."]}}